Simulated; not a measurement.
{"formula": "Pd3AuAl4", "space_group": "R3", "property": "orbital make-up of the electronic states", "method": {"name": "r²SCAN, with Löwdin's projections of the states", "program": "our DFT code", "known_error": "In our tests on 61 crystals, our DFT code and VASP agreed within 0.05 eV on a centre and 1 point on a share nine times in ten, but another choice of orbitals often changes a share by 10 to 60% of itself, and typically moves a centre by 0.1 eV, or by 0.3 for an early metal's d and 0.7 for a metal's p."}, "notes": ["Our DFT code projects the states on free atoms' orbitals, made orthogonal by Löwdin's method, and our own script averages over energy, so counts and shares are approximate.", "A shell's centre is the mean energy of the middle 80% of its filled states, over all its element's atoms, and its marks are the means around their 10% and 90% points. Its count includes its share of the bonds, so a formally empty shell has one too.", "Energies are from the Fermi level, and states are counted down to −12 eV, or −17 for Al 3p. A shell may have gaps between its marks, so its centre is a mean and needn't be a level. Weight in a distant band can pull a mark far out, and the centre too.", "Densities of states are of both spins, and are converged to about 5%, except beside narrow peaks and in dips. Those at the Fermi level are averaged over about 0.1 eV, so beside a steep edge they take in its tail.", "The rest of the states lies in shells that aren't named, such as most elements' outer s, or in no orbital, as between the atoms. Most metals' empty p shells aren't projected on, so their neighbours' counts and shares take in part of that weight.", "These states are calculated without spin–orbit coupling, which would split Au 5d."], "values": {"filled_shells": {"Pd 4d": {"electrons_per_atom": 9.3, "centre_eV": -4.3, "lower_mark_eV": -6.2, "upper_mark_eV": -2.7}, "Au 5d": {"electrons_per_atom": 9.5, "centre_eV": -6.4, "lower_mark_eV": -7.7, "upper_mark_eV": -4.1}, "Al 3p": {"electrons_per_atom": 2.2, "centre_eV": -4.59, "lower_mark_eV": -8.6, "upper_mark_eV": -1.2}}, "states_at_the_fermi_level_per_eV_per_atom": 0.19, "mean_states_per_eV_per_atom_in_ranges_from_the_fermi_level": {"−1.5 to 0 eV": 0.23, "−0.3 to 0 eV": 0.15, "0 to 0.3 eV": 0.28, "0 to 1.5 eV": 0.23}, "shares_at_the_fermi_level_percent": {"Al 3p": 52, "Pd 4d": 25, "Au 5d": 5, "the rest": 19}, "states_at_the_fermi_level_per_eV_per_atom_of_its_element": {"Pd 4d": 0.12, "Au 5d": 0.068, "Al 3p": 0.19}}, "structure": {"cell": {"a": 6.941, "c": 8.51}, "sites": [["Pd", "9b", 0.0337, 0.7645, 0], ["Au", "3a", 0, 0, 0.5344], ["Al", "3a", 0, 0, 0.2231], ["Al", "9b", 0.0996, 0.3996, 0.4402]], "relaxed_in": "r²SCAN", "starting_structure": "a guess, made by putting other elements into another crystal's structure, and relaxing or resizing it with learned potentials"}, "ground_state": {"method": "r²SCAN", "program": "our DFT code", "energy_above_hull_meV_per_atom": 0, "magnetic_order": "none"}, "notes_on_the_results": {"notes": ["Within 1.5 eV of the Fermi level the density of states, per eV and atom and averaged over about 0.1 eV, is highest (0.42) at −1.20 eV. Within 1.5 eV of the Fermi level it is lowest (0.100) at −0.55 eV."]}, "run_times": {"this_property": ["Our DFT code, r²SCAN single point with density of states (8 atoms, 7×7×7 k-mesh, 14×14×14 k-mesh for the density of states): 27 s on 16 vCPUs (AMD EPYC)."]}}